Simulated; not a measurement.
{"material": "Imm2 Cu₂SnTe₃(121) on Pnma Mg₂SiO₄(100)", "family": "metals on semiconductors and insulators", "design": {"substrate": "Mg2SiO4", "film": "Cu2SnTe3", "fit": 1}, "method": "One abrupt interface between two stoichiometric slabs in vacuum, at 0 K, with the film strained to the substrate. Indices are on the axes of each space group's standard setting. Each crystal was relaxed beforehand in r²SCAN+rVV10 in VASP. The learned potential PET-MAD ranked its faces and endings, and with D3 chose the arrangement, and but for magnetic metals and some other magnets set the film's thinning and inner displacements and each slab's far face, which DFT holds as they are. r²SCAN+rVV10 in our DFT code (PAW, 480 eV, dipole correction) relaxed up to 6 Å on each side of the interface, and the same atoms of each slab alone, for up to three pairs of endings. The values are those of the pair with the highest work of separation less the cost of its two cuts, which is the potential's less what the bare slabs gain in DFT. Band edges are those of the unstrained bulk crystals in HSE06, plus any spin–orbit shift from r²SCAN in VASP, lined up by the atoms' potentials in each slab's middle, and followed to the interface along any field there.", "check_against_measurements": {"summary": "The barriers were compared with published measurements on 249 pairs, whatever face was measured and with a pair's two barriers related by its measured gap, and were 0.45 eV off for electrons and 0.53 for holes (root mean square), with the largest misses on wide gaps. Their differences between two substrates under one metal beat predicting none, though for electrons only narrowly without the gaps of over 5 eV, but those between two metals on one substrate didn't: they were 0.44 eV off against 0.38, though 70% of those measured at 0.2 eV or more had the right sign. The works were compared with those of 62 pairs, mostly from liquid drops on ceramics or glass and then raised by 28% (the median by which the solid metals' calculated surface energies exceed their liquids' measured surface tensions), and were 0.76 J/m² too high on average, most of all on nitrides, SiC and diamond, and their differences were worse than predicting none (1.04 against 0.54 J/m²). The dipole is unchecked. Where two metals' barriers were calculated to differ by 0.65 eV or more, the measured difference was typically a third of that, so a ranking of metals is the calculation's, and may not hold in real contacts. The 25 electron barriers that were calculated at 0.6 eV or less, with 1.5 eV or more for holes, were 0.5 eV too low on average. About a fifth of the library was added after this comparison: most of its magnets, ordered alloys and semimetals, every crystal of over 24 atoms, and those with Pr, Nd or a noble gas. Eleven electron barriers with those metals, seven of them Cr's, were then 0.77 eV off, or 0.43 without Cr on BN, which was 2.2 eV too low. Three more were stopped unfinished.", "properties": {"electron barrier": {"bar": "missed, with an error in a change of substrate of 0.63 eV, against a bar of 0.40 and 1.31 for predicting no change", "least_change_taken_as_resolved": "0.65 eV"}, "hole barrier": {"bar": "missed, with an error in a change of substrate of 0.80 eV, against a bar of 0.40 and 1.71 for predicting no change", "least_change_taken_as_resolved": "0.8 eV"}}, "failed": {"a barrier's change between two metals on one substrate": "an error of 0.44 eV, against a bar of 0.40 and 0.38 for predicting no change", "work of separation": "an error in a change of 1.04 J/m², against a bar of 0.45 and 0.54 for predicting no change"}}, "known_limit": "Against measurements of liquid metals on crystals with a gap, this method's works of separation did worse than predicting no change. They are those of ideal, clean faces, and can be many times the measured ones, above all on diamond, SiC and nitrides.", "warnings": ["Only those faces of Mg₂SiO₄ that have small cells were tried, so it may have one of lower energy.", "Nothing tests how far the two crystals would react in time, or whether this interface could be grown. Other faces, endings or oxygen contents can give very different values."], "caution": "Some of these results are doubtful; see the notes after them.", "substrate": {"formula": "Mg2SiO4", "space_group": "Pnma", "lattice_lengths_A": [10.116, 5.941, 4.739], "face": "(100)", "cells_in_the_ending": 1, "outer_planes_before_relaxing": "Mg, O₂ at 0.6 Å, SiO at 1.3 Å, O at 1.7 Å", "on_the_relaxed_bare_face": "each element's outermost atom lies at a depth of 0.0 Å for Mg, 0.2 Å for O and 0.9 Å for Si", "hse06_gap_eV": 6.78, "r2scan_rvv10_gap_without_spin_orbit_coupling_eV": 5.67, "spin_orbit_coupling_included": false, "bare_ionisation_energy_eV": 6.57, "bare_electron_affinity_eV": -0.21}, "film": {"formula": "Cu2SnTe3", "space_group": "Imm2", "lattice_lengths_A": [4.349, 12.919, 6.039], "face": "(121)", "cells_in_the_ending": 1, "outer_planes_before_relaxing": "Te, Sn at 0.3 Å, Te at 0.9 Å, Cu at 1.3 Å", "on_the_relaxed_bare_face": "each element's outermost atom lies at a depth of 0.0 Å for Te, 1.3 Å for Sn and 1.6 Å for Cu", "note": "The lattice lengths are the unstrained crystal's, and the bare levels the strained film's.", "bare_work_function_eV": 4.35}, "fit": "1 cell of Cu₂SnTe₃(121) on 2 of Mg₂SiO₄(100), with [10-1] along [01-1], in 56.3 Å² and 136 atoms; the film is strained by +4.8% and −1.9% in the plane and −0.7% along its normal", "values": {"electron_barrier_eV": 3.13, "hole_barrier_eV": 3.65, "work_of_separation_J_per_m2": 0.71, "shortest_distance_across_A": 2.29, "interface_dipole_eV": 1.43}, "standard_errors": {"electron_barrier_eV": 0.12, "hole_barrier_eV": 0.12, "interface_dipole_eV": 0.12}, "definitions": {"electron_barrier_eV": "The substrate's conduction edge less the Fermi level.", "hole_barrier_eV": "The Fermi level less the substrate's valence edge.", "work_of_separation_J_per_m2": "The energy to part the interface into two relaxed slabs, with the film still strained.", "shortest_distance_across_A": "The shortest distance between an atom of the substrate and one of the film.", "interface_dipole_eV": "How far joining raises the film's levels against the substrate's, from where a common vacuum level puts them.", "standard_errors": "Rough allowances for tied endings, a field in a slab, charge in r²SCAN's bands or a semimetal's gap on the k-mesh. They aren't statistical, and leave out the method's own error."}, "search": ["the learned potential PET-MAD, with D3's dispersion, relaxed 32 placings, and has a work of separation of 0.74 J/m² for this one", "Mg₂SiO₄ ends, before relaxing and in one cell of its face, in Mg, O₂ at 0.6 Å, SiO at 1.3 Å, O at 1.7 Å", "Cu₂SnTe₃ ends, before relaxing and in one cell of its face, in Te, Sn at 0.3 Å, Te at 0.9 Å, Cu at 1.3 Å"], "other_endings": [], "bonding": "shortest distance across 2.29 Å (Sn–O, the film's atom first); contacts within 1.17 times their covalent radii and 0.7 Å of both atoms' shortest: Sn–O 3.6 per nm² at 2.29–2.36 Å, Te–Mg 5.3 per nm² at 2.76–3.13 Å", "structure": {"cell_A": [[4.739, 5.941, 0.0], [-4.739, 5.941, 0.0], [0.0, 0.0, 46.08]], "symbols": "Mg O O Si O O Mg Mg O O Si O O Mg Mg O O Si O O Mg Mg O O Si O O Mg Mg O O Si O O Mg Mg O O Si O O Mg Mg O O Si O O Mg Mg O O Si O O Mg Mg O O Si O O Mg Mg O O Si O O Mg Mg O O Si O O Mg Mg O O Si O O Mg Mg O O Si O O Mg Mg O O Si O O Mg Mg O O Si O O Mg Mg O O Si O O Mg Cu Te Cu Te Sn Te Cu Te Cu Te Sn Te Cu Te Cu Te Sn Te Cu Te Cu Te Sn Te", "substrate_atoms": 112, "positions_from_the_learned_potential_A": [[2.18, 4.46, 6.9], [-3.42, 6.09, 7.11], [1.33, 2.82, 7.12], [-2.76, 7.43, 7.79], [-1.18, 7.43, 7.95], [3.47, 4.46, 8.29], [-0.04, 2.93, 8.78], [-0.04, 0.05, 8.78], [-3.47, 7.43, 9.31], [1.12, 4.46, 9.69], [2.72, 4.46, 9.8], [3.43, 5.75, 10.48], [-1.31, 9.1, 10.48], [-2.35, 7.43, 11.03], [0.05, 4.46, 11.6], [-3.68, 6.13, 12.2], [1.06, 2.78, 12.2], [0.35, 1.49, 12.91], [-1.27, 7.43, 12.93], [-1.05, 10.4, 13.31], [2.37, 2.97, 13.86], [-2.37, 5.94, 13.86], [1.05, 1.49, 14.41], [1.27, 4.46, 14.78], [-0.35, 10.4, 14.81], [3.68, 5.75, 15.51], [-1.06, 9.1, 15.51], [-0.04, 7.43, 16.12], [2.33, 4.46, 16.65], [-3.43, 6.13, 17.26], [1.31, 2.78, 17.26], [-2.72, 7.43, 17.96], [-1.1, 7.43, 17.99], [3.42, 4.46, 18.37], [-0.0, 2.97, 18.92], [0.0, 0.0, 18.92], [-3.42, 7.43, 19.46], [1.1, 4.46, 19.84], [2.72, 4.46, 19.87], [3.43, 5.75, 20.57], [-1.31, 9.1, 20.57], [-2.32, 7.43, 21.18], [0.05, 4.46, 21.73], [-3.68, 6.13, 22.29], [1.06, 2.78, 22.26], [0.35, 1.5, 22.97], [-1.26, 7.39, 23.07], [-1.05, 10.43, 23.43], [-2.34, 8.94, 23.97], [-2.41, 5.91, 23.98], [1.08, 1.51, 24.46], [1.27, 4.43, 24.75], [-0.37, 10.42, 24.96], [3.72, 5.83, 25.6], [-1.03, 9.07, 25.55], [-0.21, 7.48, 26.11], [-2.56, 4.46, 6.9], [1.32, 6.09, 7.11], [1.33, 8.76, 7.12], [1.98, 7.43, 7.79], [-1.18, 1.49, 7.95], [-1.27, 4.46, 8.29], [-0.04, 8.87, 8.78], [-0.04, 5.99, 8.78], [1.27, 7.43, 9.31], [1.12, 10.4, 9.69], [-2.02, 4.46, 9.8], [-1.31, 5.75, 10.48], [-1.31, 3.16, 10.48], [2.39, 7.43, 11.03], [0.05, 10.4, 11.6], [1.06, 6.13, 12.2], [1.06, 8.72, 12.2], [0.35, 7.43, 12.91], [3.47, 7.43, 12.93], [-1.05, 4.46, 13.31], [2.37, 8.91, 13.86], [2.37, 5.94, 13.86], [1.05, 7.43, 14.41], [-3.47, 4.46, 14.78], [-0.35, 4.46, 14.81], [-1.06, 5.75, 15.51], [-1.06, 3.16, 15.51], [-0.04, 1.49, 16.12], [-2.41, 4.46, 16.65], [1.31, 6.13, 17.26], [1.31, 8.72, 17.26], [2.02, 7.43, 17.96], [-1.1, 1.49, 17.99], [-1.32, 4.46, 18.37], [-0.0, 8.91, 18.92], [-0.0, 5.94, 18.92], [1.32, 7.43, 19.46], [1.1, 10.4, 19.84], [-2.02, 4.46, 19.87], [-1.31, 5.75, 20.57], [-1.31, 3.16, 20.57], [2.41, 7.43, 21.2], [0.03, 10.4, 21.74], [1.06, 6.14, 22.32], [1.05, 8.72, 22.34], [0.35, 7.42, 23.03], [3.47, 7.46, 23.06], [-1.1, 4.43, 23.48], [2.31, 8.93, 24.02], [2.38, 5.93, 24.02], [1.05, 7.41, 24.55], [-3.49, 4.47, 24.9], [-0.29, 4.42, 24.92], [-0.94, 5.7, 25.72], [-0.97, 3.15, 25.75], [-0.03, 1.44, 26.05], [-2.69, 5.99, 38.24], [1.07, 2.07, 39.18], [2.46, 3.59, 37.64], [1.8, 5.97, 38.12], [-0.95, 1.76, 37.31], [-1.78, 4.4, 36.65], [0.19, 6.03, 36.14], [-0.67, 8.51, 35.97], [0.98, 10.24, 35.03], [-0.0, 0.75, 34.76], [2.0, 2.7, 34.11], [0.95, 5.3, 33.78], [2.85, 6.84, 32.98], [-2.62, 3.39, 32.85], [-0.86, 5.07, 31.96], [-1.88, 7.48, 31.68], [0.1, 9.42, 30.96], [3.86, 6.12, 30.76], [0.9, 1.88, 30.07], [0.09, 4.27, 29.68], [1.78, 6.05, 29.42], [1.14, 8.3, 28.5], [-1.85, 4.52, 27.55], [-2.77, 7.16, 27.91]], "relaxed_positions_A": [[2.18, 4.46, 6.9], [-3.42, 6.09, 7.11], [1.33, 2.82, 7.12], [-2.76, 7.43, 7.79], [-1.18, 7.43, 7.95], [3.47, 4.46, 8.29], [-0.04, 2.93, 8.78], [-0.04, 0.05, 8.78], [-3.47, 7.43, 9.31], [1.12, 4.46, 9.69], [2.72, 4.46, 9.8], [3.43, 5.75, 10.48], [-1.31, 9.1, 10.48], [-2.35, 7.43, 11.03], [0.05, 4.46, 11.6], [-3.68, 6.13, 12.2], [1.06, 2.78, 12.2], [0.35, 1.49, 12.91], [-1.27, 7.43, 12.93], [-1.05, 10.4, 13.31], [2.37, 2.97, 13.86], [-2.37, 5.94, 13.86], [1.05, 1.49, 14.41], [1.27, 4.46, 14.78], [-0.35, 10.4, 14.81], [3.68, 5.75, 15.51], [-1.06, 9.1, 15.51], [-0.04, 7.43, 16.12], [2.33, 4.46, 16.65], [-3.43, 6.13, 17.26], [1.31, 2.78, 17.26], [-2.72, 7.43, 17.96], [-1.1, 7.43, 17.99], [3.42, 4.46, 18.37], [0.0, 2.97, 18.92], [0.0, 0.0, 18.92], [-3.42, 7.43, 19.46], [1.1, 4.46, 19.84], [2.72, 4.46, 19.87], [3.43, 5.75, 20.57], [-1.31, 9.1, 20.57], [-2.33, 7.43, 21.17], [0.04, 4.45, 21.73], [-3.68, 6.13, 22.3], [1.07, 2.78, 22.28], [0.35, 1.5, 22.99], [-1.26, 7.38, 23.08], [-1.04, 10.44, 23.44], [-2.33, 8.94, 23.97], [-2.42, 5.9, 23.97], [1.08, 1.51, 24.48], [1.28, 4.42, 24.77], [-0.37, 10.42, 24.98], [3.73, 5.83, 25.62], [-1.02, 9.07, 25.55], [-0.19, 7.48, 26.11], [-2.56, 4.46, 6.9], [1.32, 6.09, 7.11], [1.33, 8.76, 7.12], [1.98, 7.43, 7.79], [-1.18, 1.49, 7.95], [-1.27, 4.46, 8.29], [-0.04, 8.87, 8.78], [-0.04, 5.99, 8.78], [1.27, 7.43, 9.31], [1.12, 10.4, 9.69], [-2.02, 4.46, 9.8], [-1.31, 5.75, 10.48], [-1.31, 3.16, 10.48], [2.39, 7.43, 11.03], [0.05, 10.4, 11.6], [1.06, 6.13, 12.2], [1.06, 8.72, 12.2], [0.35, 7.43, 12.91], [3.47, 7.43, 12.93], [-1.05, 4.46, 13.31], [2.37, 8.91, 13.86], [2.37, 5.94, 13.86], [1.05, 7.43, 14.41], [-3.47, 4.46, 14.78], [-0.35, 4.46, 14.81], [-1.06, 5.75, 15.51], [-1.06, 3.16, 15.51], [-0.04, 1.49, 16.12], [-2.41, 4.46, 16.65], [1.31, 6.13, 17.26], [1.31, 8.72, 17.26], [2.02, 7.43, 17.96], [-1.1, 1.49, 17.99], [-1.32, 4.46, 18.37], [0.0, 8.91, 18.92], [0.0, 5.94, 18.92], [1.32, 7.43, 19.46], [1.1, 10.4, 19.84], [-2.02, 4.46, 19.87], [-1.31, 5.75, 20.57], [-1.31, 3.16, 20.57], [2.41, 7.42, 21.19], [0.03, 10.4, 21.73], [1.06, 6.13, 22.32], [1.05, 8.72, 22.35], [0.35, 7.41, 23.04], [3.48, 7.46, 23.08], [-1.09, 4.42, 23.51], [2.3, 8.93, 24.02], [2.39, 5.92, 24.03], [1.06, 7.4, 24.55], [-3.48, 4.47, 24.93], [-0.28, 4.41, 24.94], [-0.91, 5.68, 25.77], [-0.97, 3.16, 25.82], [-0.02, 1.43, 26.08], [-2.73, 6.03, 38.21], [1.04, 2.1, 39.16], [2.43, 3.62, 37.62], [1.77, 6.01, 38.09], [-0.99, 1.8, 37.29], [-1.81, 4.43, 36.63], [0.16, 6.06, 36.12], [-0.7, 8.54, 35.94], [0.94, 10.27, 35.01], [-0.04, 0.78, 34.74], [1.97, 2.73, 34.09], [0.91, 5.34, 33.76], [2.82, 6.87, 32.96], [-2.63, 3.42, 32.84], [-0.88, 5.08, 31.93], [-1.88, 7.5, 31.66], [0.09, 9.47, 30.96], [3.84, 6.15, 30.74], [0.91, 1.89, 30.06], [0.12, 4.29, 29.64], [1.8, 6.09, 29.35], [1.15, 8.34, 28.45], [-1.81, 4.54, 27.53], [-2.72, 7.15, 27.92]], "largest_force_eV_per_A": 0.03}, "notes_on_the_results": {"warnings": ["Cu₂SnTe₃ has few states at its Fermi level, which its faces, strain or doping can therefore move, and it's calculated without spin–orbit coupling. On this k-mesh its slab shows a gap of 0.24 eV, within which that level is unsure, and the standard errors allow half of it.", "Alone, the slab of Cu₂SnTe₃ has rearranged, moving an atom of Sn by 1.3 Å. Its bare levels are that slab's, and the work is measured against it."]}, "run_times": ["structure search with the learned potential PET-MAD and D3 (136 atoms): 293 s on 16 vCPUs (Intel Xeon).", "r²SCAN+rVV10 potentials and edges of a bulk crystal in our DFT code (28 atoms): 7 s on 16 vCPUs (Intel Xeon).", "HSE06 band edges of a bulk crystal in our DFT code (28 atoms): 14 s on 16 vCPUs (Intel Xeon).", "r²SCAN+rVV10 relaxation of a slab in our DFT code, 3 runs (24 to 136 atoms): 104 to 286 s each on 16 vCPUs (Intel Xeon).", "r²SCAN+rVV10 single point of a slab in our DFT code (136 atoms): 614 s on 60 vCPUs (AMD EPYC).", "r²SCAN+rVV10 single point of a slab in our DFT code, 2 runs (24 to 112 atoms): 138 to 363 s each on 16 vCPUs (Intel Xeon)."]}